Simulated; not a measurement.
{"series": "A free film of a compound in the phase wurtzite (P6₃mc) with (0001) faces, 10 layers of cations thick, in a 2×2 cell, at its crystal's own lattice, with 1 × (N³⁻ added on the polarisation's positive face and N³⁻ taken off on its negative one) in the cell", "what_changes": "the compound", "about": "These values are gathered from the members' own records, and the series may have further members that aren't given here. A pair of members is compared in the methods that have both. The methods disagree on it if two put it in opposite orders, each by more than any stated margin, and it's otherwise too close to tell if one is within that margin. Signs are counted likewise. A percentage is null where the mean size is within the margin. Agreement between methods doesn't show that they're right.", "quantities": [{"quantity": "the mean surface energy of its two faces, in J/m²", "methods_and_checks": ["Single points, in VASP unless another code is named, on r²SCAN+rVV10 structures that the learned potential PET-MAD searched, at 0 K with static nuclei. One-shot HSE06 is HSE06's energy and levels on r²SCAN+rVV10's orbitals, without self-consistency. It hasn't been checked against measurements. A search with twice the effort, from another seed, found a lower form, by over 0.02 J/m², in 3 of 34 films with an ending or moved ions that keep their phase. The largest gain was 0.09 J/m², or 8% of their mean surface energy. The records give the forms so found, but a film with no such start may have missed as much."], "members": [{"member": "AlN", "note": "The gap of the film is closed in r²SCAN+rVV10, so electrons may have moved between its faces or into empty states. Its k-mesh is then too coarse, so its energies and the vacuum's step are unsure, and no band edge is given.", "r²SCAN+rVV10": 3.602, "r²SCAN": 3.402, "PBEsol": 3.213, "LDA": 3.359}, {"member": "GaN", "note": "The gap of the film is closed in r²SCAN+rVV10, so electrons may have moved between its faces or into empty states. Its k-mesh is then too coarse, so its energies and the vacuum's step are unsure, and no band edge is given.", "r²SCAN+rVV10": 3.041, "r²SCAN": 2.81, "PBEsol": 2.653, "LDA": 2.841}], "agreement": {"margin": 0.02, "all methods": {"on_each_member's_sign": {"agree": 2, "disagree": 0}, "on_each_pair's_order": {"agree": 1, "disagree": 0}}, "r²SCAN against r²SCAN+rVV10": {"on_each_member's_sign": {"agree": 2, "disagree": 0}, "on_each_pair's_order": {"agree": 1, "disagree": 0}, "mean_difference": -0.215, "mean_absolute_difference_as_percent_of_the_mean_size": 6.5, "mean_absolute_difference_in_changes_between_members_as_percent_of_their_mean_size": 5.5}, "PBEsol against r²SCAN+rVV10": {"on_each_member's_sign": {"agree": 2, "disagree": 0}, "on_each_pair's_order": {"agree": 1, "disagree": 0}, "mean_difference": -0.388, "mean_absolute_difference_as_percent_of_the_mean_size": 11.7, "mean_absolute_difference_in_changes_between_members_as_percent_of_their_mean_size": 0.2}, "LDA against r²SCAN+rVV10": {"on_each_member's_sign": {"agree": 2, "disagree": 0}, "on_each_pair's_order": {"agree": 1, "disagree": 0}, "mean_difference": -0.221, "mean_absolute_difference_as_percent_of_the_mean_size": 6.7, "mean_absolute_difference_in_changes_between_members_as_percent_of_their_mean_size": 7.7}}}, {"quantity": "the film's energy over the compound's usual crystal, in meV per cation", "methods_and_checks": ["Single points, in VASP unless another code is named, on r²SCAN+rVV10 structures that the learned potential PET-MAD searched, at 0 K with static nuclei. One-shot HSE06 is HSE06's energy and levels on r²SCAN+rVV10's orbitals, without self-consistency. It hasn't been checked against measurements. A search with twice the effort, from another seed, found a lower form, by over 0.02 J/m², in 3 of 34 films with an ending or moved ions that keep their phase. The largest gain was 0.09 J/m², or 8% of their mean surface energy. The records give the forms so found, but a film with no such start may have missed as much."], "members": [{"member": "AlN", "note": "The gap of the film is closed in r²SCAN+rVV10, so electrons may have moved between its faces or into empty states. Its k-mesh is then too coarse, so its energies and the vacuum's step are unsure, and no band edge is given.", "r²SCAN+rVV10": 374.6, "r²SCAN": 353.8, "PBEsol": 334.1, "LDA": 349.3}, {"member": "GaN", "note": "The gap of the film is closed in r²SCAN+rVV10, so electrons may have moved between its faces or into empty states. Its k-mesh is then too coarse, so its energies and the vacuum's step are unsure, and no band edge is given.", "r²SCAN+rVV10": 333.5, "r²SCAN": 308.0, "PBEsol": 290.9, "LDA": 311.5}], "agreement": {"margin": 3.0, "all methods": {"on_each_member's_sign": {"agree": 2, "disagree": 0}, "on_each_pair's_order": {"agree": 1, "disagree": 0}}, "r²SCAN against r²SCAN+rVV10": {"on_each_member's_sign": {"agree": 2, "disagree": 0}, "on_each_pair's_order": {"agree": 1, "disagree": 0}, "mean_difference": -23.2, "mean_absolute_difference_as_percent_of_the_mean_size": 6.5, "mean_absolute_difference_in_changes_between_members_as_percent_of_their_mean_size": 11.4}, "PBEsol against r²SCAN+rVV10": {"on_each_member's_sign": {"agree": 2, "disagree": 0}, "on_each_pair's_order": {"agree": 1, "disagree": 0}, "mean_difference": -41.6, "mean_absolute_difference_as_percent_of_the_mean_size": 11.7, "mean_absolute_difference_in_changes_between_members_as_percent_of_their_mean_size": 5.1}, "LDA against r²SCAN+rVV10": {"on_each_member's_sign": {"agree": 2, "disagree": 0}, "on_each_pair's_order": {"agree": 1, "disagree": 0}, "mean_difference": -23.7, "mean_absolute_difference_as_percent_of_the_mean_size": 6.7, "mean_absolute_difference_in_changes_between_members_as_percent_of_their_mean_size": 8.0}}}, {"quantity": "the energy of the change from the bare film, in eV for each pair of charges", "methods_and_checks": ["Single points, in VASP unless another code is named, on r²SCAN+rVV10 structures that the learned potential PET-MAD searched, at 0 K with static nuclei. One-shot HSE06 is HSE06's energy and levels on r²SCAN+rVV10's orbitals, without self-consistency. It hasn't been checked against measurements. A search with twice the effort, from another seed, found a lower form, by over 0.02 J/m², in 3 of 34 films with an ending or moved ions that keep their phase. The largest gain was 0.09 J/m², or 8% of their mean surface energy. The records give the forms so found, but a film with no such start may have missed as much."], "members": [{"member": "AlN", "note": "The gap of the film is closed in r²SCAN+rVV10, so electrons may have moved between its faces or into empty states. Its k-mesh is then too coarse, so its energies and the vacuum's step are unsure, and no band edge is given.", "r²SCAN+rVV10": -2.281, "r²SCAN": -2.393, "PBEsol": -2.196, "LDA": -2.063}, {"member": "GaN", "note": "The gap of the film is closed in r²SCAN+rVV10, so electrons may have moved between its faces or into empty states. Its k-mesh is then too coarse, so its energies and the vacuum's step are unsure, and no band edge is given.", "r²SCAN+rVV10": -2.303, "r²SCAN": -2.4, "PBEsol": -2.137, "LDA": -1.919}], "agreement": {"margin": 0.03, "all methods": {"on_each_member's_sign": {"agree": 2, "disagree": 0}, "on_each_pair's_order": {"agree": 0, "disagree": 0, "too_close_to_tell": 1}}, "r²SCAN against r²SCAN+rVV10": {"on_each_member's_sign": {"agree": 2, "disagree": 0}, "on_each_pair's_order": {"agree": 0, "disagree": 0, "too_close_to_tell": 1}, "mean_difference": -0.104, "mean_absolute_difference_as_percent_of_the_mean_size": 4.6, "mean_absolute_difference_in_changes_between_members_as_percent_of_their_mean_size": null}, "PBEsol against r²SCAN+rVV10": {"on_each_member's_sign": {"agree": 2, "disagree": 0}, "on_each_pair's_order": {"agree": 0, "disagree": 0, "too_close_to_tell": 1}, "mean_difference": 0.125, "mean_absolute_difference_as_percent_of_the_mean_size": 5.5, "mean_absolute_difference_in_changes_between_members_as_percent_of_their_mean_size": null}, "LDA against r²SCAN+rVV10": {"on_each_member's_sign": {"agree": 2, "disagree": 0}, "on_each_pair's_order": {"agree": 0, "disagree": 0, "too_close_to_tell": 1}, "mean_difference": 0.301, "mean_absolute_difference_as_percent_of_the_mean_size": 13.1, "mean_absolute_difference_in_changes_between_members_as_percent_of_their_mean_size": null}}}, {"quantity": "the mean surface stress, in N/m", "methods_and_checks": ["Single points, in VASP unless another code is named, on r²SCAN+rVV10 structures that the learned potential PET-MAD searched, at 0 K with static nuclei. One-shot HSE06 is HSE06's energy and levels on r²SCAN+rVV10's orbitals, without self-consistency. It hasn't been checked against measurements. A search with twice the effort, from another seed, found a lower form, by over 0.02 J/m², in 3 of 34 films with an ending or moved ions that keep their phase. The largest gain was 0.09 J/m², or 8% of their mean surface energy. The records give the forms so found, but a film with no such start may have missed as much."], "members": [{"member": "AlN", "note": "The gap of the film is closed in r²SCAN+rVV10, so electrons may have moved between its faces or into empty states. Its k-mesh is then too coarse, so its energies and the vacuum's step are unsure, and no band edge is given.", "r²SCAN+rVV10": -0.84}, {"member": "GaN", "note": "The gap of the film is closed in r²SCAN+rVV10, so electrons may have moved between its faces or into empty states. Its k-mesh is then too coarse, so its energies and the vacuum's step are unsure, and no band edge is given.", "r²SCAN+rVV10": -0.64}]}, {"quantity": "the vacuum's level beside the polarisation's negative face, over that beside its positive one, in eV", "methods_and_checks": ["Single points, in VASP unless another code is named, on r²SCAN+rVV10 structures that the learned potential PET-MAD searched, at 0 K with static nuclei. One-shot HSE06 is HSE06's energy and levels on r²SCAN+rVV10's orbitals, without self-consistency. It hasn't been checked against measurements. A search with twice the effort, from another seed, found a lower form, by over 0.02 J/m², in 3 of 34 films with an ending or moved ions that keep their phase. The largest gain was 0.09 J/m², or 8% of their mean surface energy. The records give the forms so found, but a film with no such start may have missed as much."], "members": [{"member": "AlN", "note": "The gap of the film is closed in r²SCAN+rVV10, so electrons may have moved between its faces or into empty states. Its k-mesh is then too coarse, so its energies and the vacuum's step are unsure, and no band edge is given.", "r²SCAN+rVV10": 0.28, "r²SCAN": 0.3, "PBEsol": 0.18, "LDA": 0.26}, {"member": "GaN", "note": "The gap of the film is closed in r²SCAN+rVV10, so electrons may have moved between its faces or into empty states. Its k-mesh is then too coarse, so its energies and the vacuum's step are unsure, and no band edge is given.", "r²SCAN+rVV10": 1.02, "r²SCAN": 1.1, "PBEsol": 1.19, "LDA": 1.2}], "agreement": {"margin": 0.05, "all methods": {"on_each_member's_sign": {"agree": 2, "disagree": 0}, "on_each_pair's_order": {"agree": 1, "disagree": 0}}, "r²SCAN against r²SCAN+rVV10": {"on_each_member's_sign": {"agree": 2, "disagree": 0}, "on_each_pair's_order": {"agree": 1, "disagree": 0}, "mean_difference": 0.05, "mean_absolute_difference_as_percent_of_the_mean_size": 7.7, "mean_absolute_difference_in_changes_between_members_as_percent_of_their_mean_size": 8.1}, "PBEsol against r²SCAN+rVV10": {"on_each_member's_sign": {"agree": 2, "disagree": 0}, "on_each_pair's_order": {"agree": 1, "disagree": 0}, "mean_difference": 0.035, "mean_absolute_difference_as_percent_of_the_mean_size": 20.8, "mean_absolute_difference_in_changes_between_members_as_percent_of_their_mean_size": 36.5}, "LDA against r²SCAN+rVV10": {"on_each_member's_sign": {"agree": 2, "disagree": 0}, "on_each_pair's_order": {"agree": 1, "disagree": 0}, "mean_difference": 0.08, "mean_absolute_difference_as_percent_of_the_mean_size": 15.4, "mean_absolute_difference_in_changes_between_members_as_percent_of_their_mean_size": 27.0}}}, {"quantity": "the polar shift in the film's middle, as a percentage of the crystal's", "methods_and_checks": ["Single points, in VASP unless another code is named, on r²SCAN+rVV10 structures that the learned potential PET-MAD searched, at 0 K with static nuclei. One-shot HSE06 is HSE06's energy and levels on r²SCAN+rVV10's orbitals, without self-consistency. It hasn't been checked against measurements. A search with twice the effort, from another seed, found a lower form, by over 0.02 J/m², in 3 of 34 films with an ending or moved ions that keep their phase. The largest gain was 0.09 J/m², or 8% of their mean surface energy. The records give the forms so found, but a film with no such start may have missed as much."], "members": [{"member": "AlN", "note": "The gap of the film is closed in r²SCAN+rVV10, so electrons may have moved between its faces or into empty states. Its k-mesh is then too coarse, so its energies and the vacuum's step are unsure, and no band edge is given.", "r²SCAN+rVV10": 99.0}, {"member": "GaN", "note": "The gap of the film is closed in r²SCAN+rVV10, so electrons may have moved between its faces or into empty states. Its k-mesh is then too coarse, so its energies and the vacuum's step are unsure, and no band edge is given.", "r²SCAN+rVV10": 98.0}]}]}